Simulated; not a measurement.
{"subject": "Segregation of Bi to the Σ3 (111)[1-10] symmetric tilt boundary of Cu (fcc)", "series": ["Guests at the Σ3 (111)[1-10] symmetric tilt boundary of Cu (fcc), in which the guest changes", "Bi at the grain boundaries of Cu (fcc), in which the boundary changes", "Bi at the Σ3 (111)[1-10] symmetric tilt boundary of fcc metals, in which the host changes"], "method": "Plane-wave PAW r²SCAN, at a cutoff of 450 eV, with no spin–orbit coupling, zero-point energy or entropy. The periodic cell has 144 sites and one guest for every 0.66 nm² of the boundary, 8.8 Å from its images. Its size is fixed, and its second boundary, whose atoms are held, is 12.4 Å away. The learned potential PET-MAD proposed forms at the boundary from 15 starts. r²SCAN relaxed 2 of those forms, mostly the likeliest to be lowest. The perfect crystal, in a cell of 108 sites, was searched likewise. The starts had the guest both on sites and in holes, and an atom that it replaces goes to the perfect crystal. A guest beside a vacancy wasn't tried, and a large one may lie lower there. Relaxations ran to 0.015 eV/Å, looser than the program's default, on 6 k-points with a Gaussian smearing of 0.25 eV. Each energy is a single point on 35 k-points, at a smearing of 0.15 eV, with a search for lower electronic states, extrapolated to no smearing. In those the program solves a few k-points and interpolates to the rest, which isn't its default, and the search's trials take a coarser mesh. The other cells' meshes are about as dense. The other methods are such single points on r²SCAN's lowest structures, scaled to their own volume of Cu: PBEsol (360 eV, lengths × 0.9964) and RPBE (360 eV, lengths × 1.0269). Neighbours are an element's atoms up to 1.25 times as far as its nearest. A segregation energy is a form's energy less that of the guest's lowest form in the perfect crystal, so a negative one means that the boundary binds it. Whether the guest would dissolve or precipitate isn't tested.", "known_errors": "In our tests on 14 cases in metals, twice the area moved the lowest segregation energy by 0.04 eV on average (6% of the mean size, and at most 0.20 eV), and the change in the work of separation by 0.05 eV on average (5% of the mean size, and at most 0.39 eV). Harder searches on other potentials found a form over 0.05 eV lower, in the bulk or at the boundary, in none of 40 random cases, and on the faces in 1 of 40.", "lab_check": "This sort missed its lab check, of segregation energies in metals. Differences between guests' enthalpies in one metal were off by 0.43 eV, or 139% of their measured size. The median of three of our higher-energy boundaries stood for a polycrystal. Ours is the lowest site's energy at 0 K, while a measurement is made hot, and averages over many sites.", "clean_boundary": {"method": "r²SCAN", "crystal": "fcc", "sigma": 3, "disorientation_deg": 60.0, "energy_J_m2": 0.024, "excess_volume_A": -0.0, "work_of_separation_J_m2": 3.15, "roomiest_hole_radius_A": 1.79, "roomiest_hole_radius_in_the_bulk_A": 1.79, "repeat_in_coincidence_cells": 1, "found_by": "A search of 3,379 trials on interatomic potentials, ranked by the learned PET-MAD, varied the grains' slide, the boundary's number of atoms and its repeat, at the crystal's composition. r²SCAN relaxed the lowest candidates, and this is the lowest of those that ended soundly, or the simplest that ties with it."}, "in_the_perfect_crystal": [{"form": "in place of Cu", "r²SCAN": {"site_without_the_guest": {"neighbours": "12 Cu at a mean 2.53 Å", "Voronoi_volume_A3": 11.4}, "guest_to_neighbours_A": {"Cu": [2.67, 2.67, 2.67, 2.67, 2.67, 2.67, 2.67, 2.67, 2.67, 2.67, 2.67, 2.67]}, "guest_Voronoi_volume_A3": 13.4, "largest_move_of_the_host_A": 0.14, "guest_Bader_charge_e": 0.14}}], "at_the_boundary": [{"form": "in place of Cu, on the plane", "such_places_per_nm2": 18.06, "r²SCAN": {"site_without_the_guest": {"neighbours": "12 Cu at a mean 2.53 Å", "Voronoi_volume_A3": 11.4}, "guest_to_neighbours_A": {"Cu": [2.64, 2.64, 2.64, 2.64, 2.64, 2.64, 2.68, 2.68, 2.68, 2.68, 2.68, 2.68]}, "guest_Voronoi_volume_A3": 13.3, "largest_move_of_the_host_A": 0.17, "guest_Bader_charge_e": 0.14, "segregation_energy_eV": 0.03}}, {"form": "in place of Cu, 2.1 Å from the plane", "such_places_per_nm2": 36.13, "r²SCAN": {"site_without_the_guest": {"neighbours": "12 Cu at a mean 2.53 Å", "Voronoi_volume_A3": 11.4}, "guest_to_neighbours_A": {"Cu": [2.64, 2.64, 2.64, 2.64, 2.64, 2.64, 2.68, 2.68, 2.68, 2.68, 2.68, 2.68]}, "guest_Voronoi_volume_A3": 13.3, "largest_move_of_the_host_A": 0.17, "guest_Bader_charge_e": 0.14}}], "lowest_form": {"segregation_energy_eV": {"r²SCAN": 0.03, "PBEsol": 0.02, "RPBE": 0.03}, "agreement": "In r²SCAN, PBEsol and RPBE the value is within 0.05 eV of zero."}, "cohesion": {"method": "The cell is parted at the weakest cut that was found for the clean boundary (others may be as weak) by 13 Å of vacuum, with a dipole correction, and relaxed. The change in the work of separation is the guest's energy on the faces less that in its lowest form at the boundary (Rice and Wang's measure), so a positive one strengthens it and a negative one embrittles it. This is ideal brittle parting, with no plasticity, and it matters only as far as the guest gathers there. r²SCAN relaxed 3 of the potential's forms on the faces.", "lab_check": "This sort passed its lab check, of the sign of a guest's effect on cohesion in metals. Most of those measurements are loose, and the size of the change is unchecked.", "with_the_guest_in_its_lowest_form_on_or_just_under_either_face": {"form": "in place of Cu, 1.0 Å beyond the outermost plane of a face", "r²SCAN": {"site_without_the_guest": {"neighbours": "9 Cu at a mean 2.52 Å"}, "guest_off_that_site_A": 1.02, "guest_to_neighbours_A": {"Cu": [2.75, 2.75, 2.75, 2.75, 2.75, 2.75, 3.34, 3.34, 3.34]}, "largest_move_of_the_host_A": 0.05, "guest_Bader_charge_e": 0.07, "change_in_work_function_eV": -0.32, "segregation_energy_eV": -2.79}, "change_in_work_of_separation_eV_per_guest": {"r²SCAN": -2.82, "PBEsol": -2.65, "RPBE": -2.28}, "at_this_coverage": {"r²SCAN": {"J_m2": -0.68, "percent_of_the_clean_work": -21.6}}, "agreement": "The methods agree on the sign. In r²SCAN, PBEsol and RPBE it lowers the work of separation of the boundary. They span 0.54 eV, or 19% of the largest."}, "with_the_guest_left_where_that_cut_finds_it": "the same form"}, "structure": {"about": "The lowest form at the boundary, relaxed in r²SCAN, in Å, from the guest outwards. The boundary is normal to z.", "cell": [[7.585, -4.379, 0.0], [7.585, 4.379, 0.0], [0.0, 0.0, 24.772]], "atoms": "Bi 0.00 0.00 0.00; Cu 2.64 0.01 0.00; Cu 1.31 -2.29 0.00; Cu 1.33 2.28 0.00; Cu -1.31 -2.29 0.00; Cu -2.64 0.01 0.00; Cu -1.33 2.28 0.00; Cu -1.32 0.76 -2.20; Cu -1.32 0.76 2.20; Cu 1.33 0.76 -2.20; Cu 0.00 -1.53 -2.20; Cu 1.33 0.76 2.20; Cu 0.01 -1.53 2.20; Cu 0.00 2.91 2.09; Cu -2.52 -1.46 2.09; Cu 0.00 2.91 -2.09; Cu -2.52 -1.46 -2.09; Cu 2.53 -1.46 -2.09; Cu 2.53 -1.46 2.09; Cu 3.78 -2.18 0.00; Cu 0.00 4.37 0.00; Cu -3.78 -2.18 0.00; Cu -3.81 0.74 -2.10; Cu -3.81 0.74 2.10; Cu 3.82 0.74 -2.10; Cu 3.82 0.74 2.10; Cu 0.01 1.46 -4.19; Cu -1.26 -0.74 -4.19; Cu 0.01 1.46 4.19; Cu -1.26 -0.74 4.19; Cu 1.27 -0.74 -4.19; Cu 1.28 -0.74 4.19; Cu 5.06 0.00 0.00; Cu -5.06 0.00 0.00; Cu -2.55 1.47 -4.19; Cu -2.54 1.47 4.19; Cu 2.56 1.47 -4.19; Cu 0.01 -2.95 -4.19; Cu 2.56 1.47 4.19; Cu 0.01 -2.96 4.19; Cu -5.03 -1.45 -2.09; Cu -5.03 -1.45 2.10; Cu 5.04 -1.45 -2.10; Cu 5.04 -1.45 2.10; Cu -1.26 3.63 -4.15; Cu -3.78 -0.72 -4.15; Cu -1.26 3.63 4.16; Cu -3.77 -0.72 4.16; Cu 1.28 3.63 -4.15; Cu -2.51 -2.92 -4.15; Cu 1.28 3.63 4.16; Cu -2.51 -2.92 4.16; Cu 3.79 -0.73 -4.16; Cu 2.52 -2.92 -4.16; Cu 3.79 -0.73 4.16; Cu 0.01 -0.01 -6.24; Cu 0.01 -0.01 6.24; Cu -6.32 0.70 -2.10; Cu -6.32 0.70 2.10; Cu 6.33 0.70 -2.09; Cu 6.33 0.70 2.10; Cu -5.06 1.46 4.16; Cu -1.26 2.18 -6.23; Cu -2.52 0.00 -6.23; Cu -1.25 2.18 6.23; Cu -2.52 -0.01 6.23; Cu 1.28 2.18 -6.23; Cu -1.25 -2.20 -6.23; Cu 1.28 2.18 6.23; Cu -1.25 -2.20 6.23; Cu 2.54 0.00 -6.23; Cu 1.27 -2.20 -6.23; Cu 2.54 0.00 6.23; Cu 1.27 -2.20 6.23; Cu 0.01 4.36 -6.22; Cu -3.77 -2.19 -6.22; Cu 0.01 4.36 6.22; Cu -3.77 -2.19 6.22; Cu -3.79 2.19 -6.22; Cu -3.79 2.19 6.22; Cu -5.04 -0.01 -6.21; Cu -5.04 -0.01 6.21; Cu 5.07 -0.01 -6.21; Cu 5.07 -0.01 6.21; Cu -1.25 0.72 -8.28; Cu -1.25 0.72 8.29; Cu 1.28 0.72 -8.28; Cu 0.02 -1.47 -8.28; Cu 1.28 0.72 8.29; Cu 0.02 -1.47 8.29; Cu 0.02 2.91 -8.28; Cu -2.51 -1.47 -8.28; Cu 0.02 2.91 8.28; Cu -2.51 -1.47 8.28; Cu 2.54 -1.47 -8.28; Cu 2.54 -1.47 8.28; Cu -2.51 2.91 -8.27; Cu -3.78 0.72 -8.27; Cu -2.51 2.91 8.28; Cu -3.78 0.72 8.28; Cu 3.81 0.72 -8.27; Cu 3.81 0.72 8.27; Cu -5.03 -1.47 -8.27; Cu -5.04 -1.47 8.28; Cu -6.30 0.71 -8.27; Cu -6.30 0.71 8.27; Cu 0.02 1.45 -10.33; Cu -1.24 -0.74 -10.33; Cu 0.02 1.45 10.33; Cu -1.24 -0.74 10.33; Cu 1.29 -0.74 -10.33; Cu 1.29 -0.74 10.33; Cu 6.34 0.72 -8.27; Cu 6.34 0.72 8.28; Cu -2.51 1.45 -10.33; Cu -2.51 1.45 10.33; Cu 2.56 1.45 -10.33; Cu 0.02 -2.94 -10.33; Cu 2.55 1.45 10.33; Cu 0.02 -2.94 10.33; Cu -1.24 3.63 -10.33; Cu -3.77 -0.74 -10.33; Cu -1.24 3.63 10.33; Cu -3.77 -0.74 10.33; Cu 1.29 3.63 -10.33; Cu 1.29 3.63 10.33; Cu 3.82 -0.74 -10.33; Cu 3.82 -0.74 10.33; Cu -5.03 1.45 -10.33; Cu -5.04 1.45 10.33; Cu 5.08 1.44 -10.33; Cu 5.08 1.44 10.33; Cu 0.03 -0.02 -12.39; Cu -1.23 2.17 -12.39; Cu -2.50 -0.02 -12.39; Cu 1.29 2.17 -12.39; Cu -1.23 -2.21 -12.39; Cu 1.29 -2.21 -12.39; Cu 2.56 -0.02 -12.39; Cu -3.76 2.17 -12.39; Cu 0.03 4.36 -12.39; Cu 3.82 2.17 -12.39; Cu -5.03 -0.02 -12.39; Cu 5.09 -0.02 -12.39"}, "run_times": ["relaxations with the learned potential PET-MAD, which propose the guest's sites, 3 runs (108 to 144 atoms): 131 to 251 s each on 16 vCPUs (AMD EPYC, Intel Xeon).", "r²SCAN relaxation, 8 runs (108 to 144 atoms): 86 to 729 s each on 8 vCPUs (AMD EPYC, Intel Xeon).", "r²SCAN single point, with a search for lower electronic states, in the DFT code, 7 runs (108 to 144 atoms): 354 to 1,645 s each on 16 vCPUs (AMD EPYC, AMD EPYC 9755, AMD EPYC 9R45, Intel Xeon).", "PBEsol stresses of the perfect crystal, for its lattice, in the DFT code (1 atoms): 4 s on 16 vCPUs (AMD EPYC).", "PBEsol single point, with a search for lower electronic states, in the DFT code, 2 runs (108 atoms): 314 to 319 s each on 8 vCPUs (AMD EPYC).", "RPBE stresses of the perfect crystal, for its lattice, in the DFT code (1 atoms): 5 s on 16 vCPUs (AMD EPYC).", "RPBE single point, with a search for lower electronic states, in the DFT code, 2 runs (108 atoms): 337 to 466 s each on 8 vCPUs (AMD EPYC).", "PBEsol single point, with a search for lower electronic states, in the DFT code, 2 runs (144 atoms): 351 to 420 s each on 16 vCPUs (AMD EPYC, Intel Xeon).", "RPBE single point, with a search for lower electronic states, in the DFT code, 2 runs (144 atoms): 362 to 523 s each on 16 vCPUs (AMD EPYC).", "r²SCAN relaxation, 4 runs (144 to 145 atoms): 144 to 442 s each on 16 vCPUs (AMD EPYC, Intel Xeon).", "r²SCAN relaxation (144 atoms): 15 s on one H100.", "PBEsol single point, with a search for lower electronic states, in the DFT code (144 atoms): 49 s on one H100.", "PBEsol single point, with a search for lower electronic states, in the DFT code (144 atoms): 35 s on one H200.", "RPBE single point, with a search for lower electronic states, in the DFT code (144 atoms): 32 s on one H100.", "RPBE single point, with a search for lower electronic states, in the DFT code (144 atoms): 42 s on one H200."]}